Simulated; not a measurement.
{"formula": "Zr6Ru5Al7", "space_group": "P6_3/mcm", "property": "orbital make-up of the electronic states", "method": {"name": "r²SCAN, with Löwdin's projections of the states", "program": "our DFT code", "known_error": "In our tests on 61 crystals, our DFT code and VASP agreed within 0.05 eV on a centre and 1 point on a share nine times in ten, but another choice of orbitals often changes a share by 10 to 60% of itself, and typically moves a centre by 0.1 eV, or by 0.3 for an early metal's d and 0.7 for a metal's p."}, "notes": ["Our DFT code projects the states on free atoms' orbitals, made orthogonal by Löwdin's method, and our own script averages over energy, so counts and shares are approximate.", "A shell's centre is the mean energy of the middle 80% of its filled states, over all its element's atoms, and its marks are the means around their 10% and 90% points. Its count includes its share of the bonds, so a formally empty shell has one too.", "Energies are from the Fermi level, and states are counted down to −12 eV, or −17 for Zr 4d and Al 3p. A shell may have gaps between its marks, so its centre is a mean and needn't be a level. Weight in a distant band can pull a mark far out, and the centre too.", "Densities of states are of both spins, and are converged to about 5%, except beside narrow peaks and in dips. Those at the Fermi level are averaged over about 0.1 eV, so beside a steep edge they take in its tail.", "The rest of the states lies in shells that aren't named, such as most elements' outer s, or in no orbital, as between the atoms. Most metals' empty p shells aren't projected on, so their neighbours' counts and shares take in part of that weight."], "values": {"filled_shells": {"Zr 4d": {"electrons_per_atom": 3.0, "centre_eV": -1.92, "lower_mark_eV": -4.7, "upper_mark_eV": -0.3}, "Ru 4d": {"electrons_per_atom": 7.4, "centre_eV": -2.36, "lower_mark_eV": -4.2, "upper_mark_eV": -0.9}, "Al 3p": {"electrons_per_atom": 2.3, "centre_eV": -2.92, "lower_mark_eV": -6.1, "upper_mark_eV": -0.5}}, "states_at_the_fermi_level_per_eV_per_atom": 0.62, "mean_states_per_eV_per_atom_in_ranges_from_the_fermi_level": {"−1.5 to 0 eV": 0.78, "−0.3 to 0 eV": 0.78, "0 to 0.3 eV": 0.43, "0 to 1.5 eV": 0.62}, "shares_at_the_fermi_level_percent": {"Zr 4d": 42, "Ru 4d": 24, "Al 3p": 23, "the rest": 11}, "states_at_the_fermi_level_per_eV_per_atom_of_its_element": {"Zr 4d": 0.79, "Ru 4d": 0.53, "Al 3p": 0.37}}, "structure": {"cell": {"a": 9.171, "c": 8.275}, "sites": [["Zr", "12k", 0.3245, 0, 0.0519], ["Ru", "4d", "1/3", "2/3", 0], ["Ru", "6g", 0.8263, 0, 0.25], ["Al", "2b", 0, 0, 0], ["Al", "12j", 0.1677, 0.6709, 0.25]], "relaxed_in": "r²SCAN", "starting_structure": "a guess, made by putting other elements into another crystal's structure, and relaxing or resizing it with learned potentials"}, "ground_state": {"method": "r²SCAN", "program": "our DFT code", "energy_above_hull_meV_per_atom": 0, "magnetic_order": "none"}, "notes_on_the_results": {"notes": ["Within 1.5 eV of the Fermi level the density of states, per eV and atom and averaged over about 0.1 eV, is highest (0.89) at −0.35 eV. Within 1.5 eV of the Fermi level it is lowest (0.33) at +0.15 eV."]}, "run_times": {"this_property": ["Our DFT code, r²SCAN single point with density of states (36 atoms, 5×5×5 k-mesh, 648-point k-mesh for the density of states): 2.9 min on 16 vCPUs (Intel Xeon)."]}}